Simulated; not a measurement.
{"material": "P-4m2 HgCdTe₂(100) [zincblende (110)] on F-43m ZnS(110)", "family": "junctions of semiconductors and insulators", "design": {"substrate": "ZnS", "film": "HgCdTe2", "fit": 1}, "method": "One abrupt interface between two stoichiometric slabs in vacuum, at 0 K, with the film strained to the substrate. Indices are on the axes of each space group's standard setting. Each crystal was relaxed beforehand in r²SCAN+rVV10 in VASP. The learned potential PET-MAD ranked its faces and endings, and with D3 chose the arrangement, and but for magnetic metals and some other magnets set the film's thinning and inner displacements and each slab's far face, which DFT holds as they are. r²SCAN+rVV10 in our DFT code (PAW, 480 eV, dipole correction) relaxed up to 6 Å on each side of the interface, and the same atoms of each slab alone, for up to three pairs of endings. The values are those of the pair with the highest work of separation less the cost of its two cuts, which is the potential's less what the bare slabs gain in DFT. Band edges are those of the unstrained bulk crystals in HSE06, plus any spin–orbit shift from r²SCAN in VASP, lined up by the atoms' potentials in each slab's middle, and followed to the interface along any field there.", "check_against_measurements": {"summary": "The valence offsets were compared with published measurements on 103 pairs, whatever face was measured, and the conduction offsets on 40, many of them derived from measured gaps. They were 0.91 and 0.93 eV off (root mean square). Half of the valence offsets were within 0.38 eV, but 19 missed by over 1 eV, and the worst by 3.9 eV. Sorted afterwards, those with a face that is said to be made neutral by a partly filled plane, or with a warning of a field, did no better than predicting no change, and those with a gap of over 6 eV were about 1.2 eV off. The work and the dipole are unchecked. About a fifth of the library was added after this comparison: most of its magnets, ordered alloys and semimetals, every crystal of over 24 atoms, and those with Pr, Nd or a noble gas.", "properties": {"valence offset": {"bar": "missed, with a mean error in a change of 0.92 eV, against a bar of 0.35 and 1.76 for predicting no change", "least_change_taken_as_resolved": "0.95 eV"}, "conduction offset": {"bar": "missed, with a mean error in a change of 0.70 eV, against a bar of 0.35 and 1.42 for predicting no change", "least_change_taken_as_resolved": "0.95 eV"}}}, "known_limit": "Our DFT code often warns that a k-mesh, which is shifted off Γ, lacks the crystal's symmetry. For 107 bulk crystals with that warning, the HSE06 gaps were within 0.1 eV of VASP's. Its effect on the slabs is untested.", "warnings": ["Spin–orbit coupling may close or invert HgCdTe₂'s gap, which these edges don't allow for, so they may be out by a few tenths of an eV.", "Under this face, HgCdTe₂'s ordered cell has planes with unlike shares of Hg and Cd, where a random alloy's are alike. So its bare levels and the values belong to this ordering and ending, and needn't be the alloy's.", "HgCdTe₂ is a small ordered cell, which stands for a crystal whose mixed atoms are usually disordered. Its gap and band edges may differ from a random one's by a few tenths of an eV.", "Nothing tests how far the two crystals would react in time, or whether this interface could be grown. Other faces, endings or oxygen contents can give very different values."], "substrate": {"formula": "ZnS", "space_group": "F-43m", "lattice_lengths_A": [5.37, 5.37, 5.37], "face": "(110)", "cells_in_the_ending": 1, "outer_planes_before_relaxing": "ZnS, ZnS at 1.9 Å", "on_the_relaxed_bare_face": "each element's outermost atom lies at a depth of 0.0 Å for S and 0.6 Å for Zn", "hse06_gap_eV": 3.4, "r2scan_rvv10_gap_without_spin_orbit_coupling_eV": 2.7, "spin_orbit_coupling_included": true, "bare_ionisation_energy_eV": 6.79, "bare_electron_affinity_eV": 3.39}, "film": {"formula": "HgCdTe2", "space_group": "P-4m2", "lattice_lengths_A": [4.609, 4.609, 6.555], "face": "(100)", "cells_in_the_ending": 1, "outer_planes_before_relaxing": "CdTe, HgTe at 2.3 Å", "on_the_relaxed_bare_face": "each element's outermost atom lies at a depth of 0.0 Å for Te, 0.8 Å for Cd and 2.4 Å for Hg", "note": "The lattice lengths are the unstrained crystal's, and the bare levels the strained film's.", "hse06_gap_eV": 0.43, "r2scan_rvv10_gap_without_spin_orbit_coupling_eV": 0.29, "spin_orbit_coupling_included": true, "bare_ionisation_energy_eV": 5.12, "bare_electron_affinity_eV": 4.68}, "fit": "2 cells of HgCdTe₂(100) on 3 of ZnS(110), with [001] along [1-1-2], in 61.2 Å² and 100 atoms; the film is strained by +0.9% and +0.3% in the plane and −0.4% along its normal", "values": {"valence_offset_eV": 1.26, "conduction_offset_eV": -1.71, "work_of_separation_J_per_m2": 0.27, "shortest_distance_across_A": 2.65, "interface_dipole_eV": -0.41, "alignment": "straddling (type I), with the lower conduction edge in HgCdTe₂ and the higher valence edge in HgCdTe₂"}, "standard_errors": {}, "definitions": {"valence_offset_eV": "The film's valence edge less the substrate's.", "conduction_offset_eV": "The film's conduction edge less the substrate's.", "work_of_separation_J_per_m2": "The energy to part the interface into two relaxed slabs, with the film still strained.", "shortest_distance_across_A": "The shortest distance between an atom of the substrate and one of the film.", "interface_dipole_eV": "How far joining raises the film's levels against the substrate's, from where a common vacuum level puts them."}, "search": ["the learned potential PET-MAD, with D3's dispersion, relaxed 64 placings of 2 pairs of endings, and has a work of separation of 0.29 J/m² for this one", "ZnS ends, before relaxing and in one cell of its face, in ZnS, ZnS at 1.9 Å", "HgCdTe₂ ends, before relaxing and in one cell of its face, in CdTe, HgTe at 2.3 Å", "HgCdTe₂'s indices are on its ordered cell's axes, and its (100) is the (110) face of its parent zincblende"], "other_endings": ["in the same DFT with HgCdTe₂ ending in HgTe, CdTe at 2.3 Å, which ranks 0.06 J/m² behind: valence offset +0.94 eV, conduction offset −2.03 eV, dipole −0.63 eV and work of separation 0.22 J/m², with a bare ionisation energy of 5.22 eV for HgCdTe₂ and Te–Zn nearest across (its joined cell's furthest atom, of Hg, moved 0.76 Å)"], "bonding": "shortest distance across 2.65 Å (Cd–S, the film's atom first); contacts within 1.17 times their covalent radii and 0.7 Å of both atoms' shortest: Cd–S 3.3 per nm² at 2.65–2.67 Å, Te–Zn 3.3 per nm² at 2.69–2.76 Å", "structure": {"cell_A": [[3.798, 5.37, 0.0], [-7.595, 5.37, 0.0], [0.0, 0.0, 53.76]], "symbols": "Zn S Zn S Zn S Zn S Zn S Zn S Zn S Zn S Zn S Zn S Zn S Zn S Zn S Zn S Zn S Zn S Zn S Zn S Zn S Zn S Zn S Zn S Zn S Zn S Zn S Zn S Zn S Zn S Zn S Zn S Hg Te Cd Te Hg Te Cd Te Hg Te Cd Te Hg Te Cd Te Hg Te Cd Te Hg Te Cd Te Hg Te Cd Te Hg Te Cd Te Hg Te Cd Te Hg Te Cd Te", "substrate_atoms": 60, "positions_from_the_learned_potential_A": [[-1.9, 8.44, 7.32], [-3.8, 4.12, 6.75], [-3.8, 5.37, 8.69], [-1.9, 6.71, 8.79], [-1.9, 8.07, 10.7], [-3.8, 9.42, 10.65], [-3.8, 5.37, 12.57], [-1.9, 6.71, 12.57], [-1.9, 8.06, 14.47], [-3.8, 4.03, 14.47], [-3.8, 5.37, 16.37], [-1.9, 6.71, 16.37], [-1.9, 8.06, 18.27], [-3.8, 9.4, 18.27], [-3.77, 5.36, 20.2], [-1.89, 6.75, 20.18], [-1.78, 8.03, 22.14], [-3.8, 9.31, 21.99], [-3.66, 5.63, 24.01], [-1.75, 6.87, 24.08], [1.9, 3.07, 7.32], [-3.8, 9.49, 6.75], [-3.8, 10.74, 8.69], [-5.7, 6.71, 8.79], [1.9, 2.7, 10.7], [0.0, 4.05, 10.65], [-3.8, 10.74, 12.57], [-5.7, 6.71, 12.57], [1.9, 2.69, 14.47], [-3.8, 9.4, 14.47], [0.0, 0.0, 16.37], [-5.7, 6.71, 16.37], [-5.7, 8.06, 18.27], [0.0, 4.03, 18.27], [3.79, 5.37, 20.14], [-5.69, 6.68, 20.13], [1.84, 2.7, 21.98], [-0.05, 4.01, 22.04], [-0.06, 0.27, 23.43], [-5.73, 6.7, 23.82], [-1.9, 3.07, 7.32], [-0.0, 4.12, 6.75], [0.0, 5.37, 8.69], [-1.9, 1.34, 8.79], [-1.9, 2.7, 10.7], [-3.8, 4.05, 10.65], [-0.0, 5.37, 12.57], [1.9, 6.71, 12.57], [-1.9, 2.69, 14.47], [-0.0, 4.03, 14.47], [-0.0, 5.37, 16.37], [1.9, 6.71, 16.37], [-1.9, 2.69, 18.27], [-3.8, 4.03, 18.27], [-0.03, 5.38, 20.16], [1.88, 6.71, 20.19], [-1.96, 2.68, 22.11], [-3.76, 4.12, 22.16], [-0.07, 5.32, 23.95], [1.83, 6.68, 24.03], [1.28, 4.93, 46.23], [-3.66, 10.03, 47.01], [-6.63, 5.85, 44.58], [0.01, 3.16, 44.5], [1.02, 4.56, 42.22], [-3.74, 9.92, 42.22], [-6.6, 5.92, 39.93], [0.03, 3.21, 39.93], [1.02, 4.56, 37.63], [-3.74, 9.92, 37.63], [-6.6, 5.92, 35.33], [0.03, 3.21, 35.34], [1.02, 4.56, 33.04], [-3.74, 9.92, 33.04], [-6.6, 5.92, 30.74], [0.03, 3.21, 30.74], [1.23, 4.68, 28.73], [-3.65, 9.99, 28.3], [-6.39, 6.63, 26.42], [0.09, 3.8, 26.21], [-2.52, 7.62, 46.23], [0.13, 7.35, 47.01], [-2.83, 3.17, 44.58], [-3.78, 5.85, 44.5], [-2.78, 7.24, 42.22], [0.06, 7.24, 42.22], [-2.8, 3.23, 39.93], [-3.76, 5.9, 39.93], [-2.78, 7.24, 37.63], [0.06, 7.24, 37.63], [-2.8, 3.23, 35.33], [-3.76, 5.9, 35.34], [-2.78, 7.24, 33.04], [0.06, 7.24, 33.04], [-2.8, 3.23, 30.74], [-3.76, 5.9, 30.74], [-2.79, 7.21, 28.3], [0.04, 7.19, 28.51], [-2.47, 2.74, 26.23], [-3.93, 5.26, 26.63]], "relaxed_positions_A": [[-1.9, 8.44, 7.32], [-3.8, 4.12, 6.75], [-3.8, 5.37, 8.69], [-1.9, 6.71, 8.79], [-1.9, 8.07, 10.7], [-3.8, 9.42, 10.65], [-3.8, 5.37, 12.57], [-1.9, 6.71, 12.57], [-1.9, 8.06, 14.47], [-3.8, 4.03, 14.47], [-3.8, 5.37, 16.37], [-1.9, 6.71, 16.37], [-1.9, 8.06, 18.27], [-3.8, 9.4, 18.27], [-3.77, 5.37, 20.19], [-1.89, 6.75, 20.18], [-1.79, 8.03, 22.15], [-3.8, 9.31, 22.0], [-3.66, 5.62, 24.0], [-1.76, 6.88, 24.1], [1.9, 3.07, 7.32], [-3.8, 9.49, 6.75], [-3.8, 10.74, 8.69], [-5.7, 6.71, 8.79], [1.9, 2.7, 10.7], [0.0, 4.05, 10.65], [-3.8, 10.74, 12.57], [-5.7, 6.71, 12.57], [1.9, 2.69, 14.47], [-3.8, 9.4, 14.47], [0.0, 0.0, 16.37], [-5.7, 6.71, 16.37], [-5.7, 8.06, 18.27], [0.0, 4.03, 18.27], [3.79, 5.37, 20.13], [-5.7, 6.69, 20.13], [1.84, 2.71, 21.99], [-0.05, 4.01, 22.04], [-0.06, 0.27, 23.44], [-5.73, 6.7, 23.83], [-1.9, 3.07, 7.32], [-0.0, 4.12, 6.75], [0.0, 5.37, 8.69], [-1.9, 1.34, 8.79], [-1.9, 2.7, 10.7], [-3.8, 4.05, 10.65], [0.0, 5.37, 12.57], [1.9, 6.71, 12.57], [-1.9, 2.69, 14.47], [0.0, 4.03, 14.47], [0.0, 5.37, 16.37], [1.9, 6.71, 16.37], [-1.9, 2.69, 18.27], [-3.8, 4.03, 18.27], [-0.03, 5.38, 20.16], [1.89, 6.71, 20.19], [-1.96, 2.69, 22.1], [-3.76, 4.11, 22.16], [-0.08, 5.34, 23.93], [1.82, 6.68, 24.03], [1.29, 4.93, 46.22], [-3.66, 10.03, 47.0], [-6.62, 5.85, 44.58], [0.02, 3.16, 44.49], [1.03, 4.56, 42.22], [-3.73, 9.93, 42.21], [-6.59, 5.92, 39.92], [0.04, 3.21, 39.92], [1.03, 4.56, 37.62], [-3.73, 9.93, 37.62], [-6.59, 5.92, 35.32], [0.04, 3.21, 35.33], [1.03, 4.56, 33.03], [-3.73, 9.93, 33.03], [-6.59, 5.92, 30.73], [0.04, 3.21, 30.73], [1.24, 4.68, 28.73], [-3.64, 10.0, 28.28], [-6.35, 6.65, 26.42], [0.1, 3.8, 26.21], [-2.51, 7.62, 46.22], [0.14, 7.35, 47.0], [-2.82, 3.17, 44.58], [-3.77, 5.85, 44.49], [-2.77, 7.25, 42.22], [0.07, 7.24, 42.21], [-2.79, 3.23, 39.92], [-3.76, 5.9, 39.92], [-2.77, 7.25, 37.62], [0.07, 7.24, 37.62], [-2.79, 3.23, 35.32], [-3.76, 5.9, 35.33], [-2.77, 7.25, 33.03], [0.07, 7.24, 33.03], [-2.79, 3.23, 30.73], [-3.76, 5.9, 30.73], [-2.79, 7.21, 28.27], [0.05, 7.18, 28.52], [-2.44, 2.71, 26.24], [-3.93, 5.22, 26.65]], "largest_force_eV_per_A": 0.023}, "run_times": ["structure search with the learned potential PET-MAD and D3 (100 atoms): 204 s on 16 vCPUs (AMD EPYC).", "r²SCAN+rVV10 potentials and edges of a bulk crystal in our DFT code, 2 runs (2 to 4 atoms): 4 s each on 16 vCPUs (AMD EPYC).", "HSE06 band edges of a bulk crystal in our DFT code, 2 runs (2 to 4 atoms): 8 to 9 s each on 16 vCPUs (AMD EPYC, Intel Xeon).", "r²SCAN+rVV10 relaxation of a slab in our DFT code, 5 runs (40 to 100 atoms): 47 to 207 s each on 16 vCPUs (AMD EPYC).", "r²SCAN+rVV10 single point of a slab in our DFT code, 5 runs (40 to 100 atoms): 27 to 120 s each on 16 vCPUs (AMD EPYC)."]}